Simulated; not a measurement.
{"title": "Ordered monolayers of R–COOH (R = 1H,1H,2H,2H-perfluorodecyl) on bare monoclinic ZrO₂(-111)", "method": "Plane-wave PAW DFT in VASP 6.6.1, at 0 K with no vibrations. rev-vdW-DF2 relaxed the structures, and r²SCAN+rVV10, optB88-vdW and BEEF-vdW are single points on those. The three vdW-DFs use VASP's recommended PAW datasets at 500 eV, and r²SCAN+rVV10 harder ones at 600 eV. The single points have real-space projectors, a dipole correction and on a metal a finer mesh of k-points than the relaxations. Smearing is Gaussian, of 0.15 eV on a metal and otherwise 0.03, and energies are extrapolated to none. At each density, rigid molecules with extended chains were packed from random starts, the learned potential PET-MAD-S with D3 relaxed and varied the best of those, and DFT relaxed the lowest few. The free molecule is the lowest of up to four conformers, with its chain extended. A second search on the potential began from the lowest arrangements of the heads and their protons that it had found with ethyl tails.", "known_errors": "This kind of calculation missed our marks against measured monolayers, each of which was compared at its measured density, or else at the one with the lowest energy per molecule. For 33 layers the change of work function was off by 0.5 to 0.6 eV (69 to 87%, by the functional), mostly too negative, which is about as poor as guessing one value. Only 8 of those were measured from a clean face, and there rev-vdW-DF2 was off by 0.4 eV (56%). The tilts of 22 were off by 23° (109%), mostly too large. The thicknesses of 13 were off by 18%, and the densities of 18 by 19%, both mostly too small. The energies are unchecked. A second, harder search of 55 random layers found a packing over 0.1 eV lower for 3 of them, by up to 0.3 eV (16%). It moved their changes of work function, which depend strongly on the packing, by about 0.14 eV (12%) on average, and by up to 1.6 eV. Finer k-points moved 16 layers' energies by at most 0.02 eV (0.3% on average). The layer is a perfect crystal with at most three molecules in its cell, on a flat face. So small a cell can space the heads unevenly, which overstates a layer's crowding. A real layer has disordered chains, domains and pinholes, and may rebuild the face, as thiolates do on Cu, Ag and Au by binding adatoms. The search started from the stated form of the head, with acidic protons free to move, so another form may be lower. No barrier to forming the layer, or to its falling apart, was calculated. The energies leave out the entropy that a gas loses on binding, and any solvent, so they don't by themselves say which density forms. ", "face": {"name": "bare monoclinic ZrO₂(-111)", "made": "The slab was cut from the bulk crystal, with 3 trilayers, of which the lowest is held. Its back is bare and relaxed. It keeps the lattice constants of r²SCAN+rVV10, and was relaxed again in each layer's own cell."}, "molecule": {"formula": "C₁₁H₅F₁₇O₂", "smiles": "OC(=O)CCC(F)(F)C(F)(F)C(F)(F)C(F)(F)C(F)(F)C(F)(F)C(F)(F)C(F)(F)F", "R": "1H,1H,2H,2H-perfluorodecyl"}, "equation": "R–COOH → RCOO* + H*", "notation": "* marks what is on the face, and a negative energy is downhill from the clean face and the gas. The H* is on one of the face's anions. A tilt is from the face's normal, and the thickness runs from the clean face's highest atom to each molecule's highest, both other than H, and is averaged over the cell's molecules. The change of work function is that of the vacuum level over the face, against that under the slab. It leaves out band bending.", "layers": [{"molecules_per_nm²": 3.38, "area_per_molecule_Å²": 29.6, "molecules_in_the_cell": 3, "k_points": "2×3", "energy_of_the_equation_per_molecule_eV": {"rev-vdW-DF2": -2.74, "r²SCAN+rVV10": -3.18, "optB88-vdW": -3.35, "BEEF-vdW": -2.58}, "energy_per_area_in_rev-vdW-DF2_eV_per_nm²": -9.3, "change_of_work_function_eV": {"rev-vdW-DF2": -0.17, "r²SCAN+rVV10": -0.15, "optB88-vdW": -0.16, "BEEF-vdW": -0.05}, "tilt_of_each_tail_degrees": [35, 32, 37], "thickness_Å": 13.4, "gauche_bonds_within_the_cell's_tails": 1, "each_molecule's_bonds_to_the_face_Å": ["O–Zr 2.28, O–Zr 2.34", "O–Zr 2.21, O–Zr 2.26", "O–Zr 2.23, O–Zr 2.23"], "packings_relaxed_with_the_potential": 478, "DFT's_other_packings_above_it_eV_per_molecule": [0.05, 0.13]}, {"molecules_per_nm²": 2.25, "area_per_molecule_Å²": 44.3, "molecules_in_the_cell": 1, "k_points": "3×3", "energy_of_the_equation_per_molecule_eV": {"rev-vdW-DF2": -2.95, "r²SCAN+rVV10": -3.33, "optB88-vdW": -3.45, "BEEF-vdW": -2.69}, "energy_per_area_in_rev-vdW-DF2_eV_per_nm²": -6.6, "change_of_work_function_eV": {"rev-vdW-DF2": 0.11, "r²SCAN+rVV10": 0.13, "optB88-vdW": 0.12, "BEEF-vdW": 0.2}, "tilt_of_each_tail_degrees": [52], "thickness_Å": 10.5, "gauche_bonds_within_the_cell's_tails": 0, "each_molecule's_bonds_to_the_face_Å": ["O–Zr 2.20, O–Zr 2.24"], "packings_relaxed_with_the_potential": 235, "DFT's_other_packings_above_it_eV_per_molecule": [0.02, 0.12]}], "between_the_densities": {"molecules_per_nm²_with_the_lowest_energy_per_molecule": {"rev-vdW-DF2": 2.25, "r²SCAN+rVV10": 2.25, "optB88-vdW": 2.25, "BEEF-vdW": 2.25}, "one_density_is_within_0.05_eV_of_the_lowest_in_every_method": true, "energy_of_each_added_molecule_eV": {"from 2.25 to 3.38 per nm²": {"rev-vdW-DF2": -2.3, "r²SCAN+rVV10": -2.9, "optB88-vdW": -3.1, "BEEF-vdW": -2.4}}, "note": "An added molecule's energy is a small difference between two layers, which magnifies their errors several times."}, "structure_of_one_layer": {"molecules_per_nm²": 3.38, "cell_Å": [[6.989, 11.115, 0.0], [-5.65, 3.705, 0.0], [0.0, 0.0, 42.0]], "atoms_Å": ["O 2.35 6.94 1.00 held", "O -0.62 7.85 1.45 held", "O -1.21 4.24 1.54 held", "Zr -1.77 9.76 1.90 held", "O 2.58 4.36 1.93 held", "Zr -1.82 6.30 2.15 held", "Zr 0.66 3.83 2.43 held", "O -3.85 5.73 2.14 held", "Zr -5.06 4.06 2.43 held", "O 0.23 5.85 2.95 held", "O 0.11 9.67 3.15 held", "O 2.94 6.80 3.50 held", "O -1.89 6.67 4.14", "O 1.05 3.91 4.52", "O -5.40 4.02 4.75", "Zr -0.11 5.78 5.07", "O -1.40 4.17 5.23", "Zr 0.40 9.72 5.32", "Zr 2.96 7.25 5.51", "O -1.55 9.13 5.58", "Zr -2.84 7.56 5.78", "O -3.84 5.59 6.10", "O 1.64 5.67 6.31", "O -1.13 6.62 6.66", "O 0.40 10.16 7.39", "O 3.30 7.23 7.72", "O -3.12 7.54 7.95", "Zr -4.17 5.47 8.25", "O -5.42 3.89 8.55", "Zr 1.95 5.78 8.52", "Zr -1.13 6.94 8.70", "O 0.03 5.17 8.70", "Zr -0.53 11.10 8.98", "O -1.65 9.09 9.51", "O -2.40 5.42 9.34", "O 0.49 2.73 9.89", "O -3.97 3.23 1.00 held", "O 5.70 11.56 1.45 held", "O -0.54 11.65 1.54 held", "Zr -2.44 2.35 1.90 held", "O 3.25 11.77 1.93 held", "Zr 4.50 10.01 2.15 held", "Zr 1.33 11.24 2.43 held", "O 2.47 9.44 2.14 held", "Zr 1.26 7.76 2.43 held", "O 0.90 13.26 2.95 held", "O -0.56 2.26 3.15 held", "O -3.38 3.10 3.50 held", "O 4.44 10.37 4.15", "O 1.72 11.32 4.54", "O 0.92 7.72 4.75", "Zr 0.56 13.19 5.08", "O 4.92 7.87 5.25", "Zr -0.27 2.31 5.33", "Zr -3.36 3.58 5.50", "O -2.22 1.73 5.60", "Zr 3.49 11.27 5.80", "O 2.47 9.27 6.09", "O 2.34 13.11 6.31", "O 5.22 10.35 6.69", "O -0.22 2.77 7.38", "O -3.03 3.65 7.67", "O 3.09 11.16 7.91", "Zr 2.15 9.16 8.20", "O 0.84 7.59 8.40", "Zr 2.75 13.18 8.49", "Zr 5.20 10.72 8.74", "O 0.80 12.59 8.78", "Zr -1.31 3.57 8.97", "O -2.23 1.59 9.05", "O 3.91 9.12 9.23", "O 1.11 9.94 9.92", "O -0.26 14.02 11.04", "C -0.38 12.92 11.67", "O -0.40 11.74 11.17", "C -0.47 12.96 13.19", "C -1.11 14.23 13.75", "C -1.14 14.20 15.27", "F 0.14 14.06 15.76", "F -1.87 13.11 15.70", "C -1.78 15.46 15.93", "F -0.94 16.52 15.71", "F -2.97 15.72 15.29", "C -2.07 15.36 17.46", "F -3.18 14.59 17.64", "F -1.01 14.77 18.08", "C -2.31 16.76 18.14", "F -1.10 17.31 18.42", "F -2.98 17.58 17.28", "C -3.14 16.68 19.47", "F -4.46 16.62 19.14", "F -2.79 15.55 20.15", "C -2.92 17.91 20.43", "F -1.79 17.70 21.16", "F -2.76 19.04 19.67", "C -4.11 18.15 21.41", "F -5.13 18.74 20.73", "F -4.53 16.95 21.90", "C -3.76 19.06 22.63", "F -2.98 18.41 23.52", "F -4.91 19.42 23.25", "F -3.12 20.18 22.23", "H 0.56 12.85 13.58", "H -1.02 12.06 13.52", "H -2.14 14.33 13.38", "H -0.55 15.12 13.42", "O 1.72 6.22 10.68", "C 0.72 6.70 11.33", "O -0.40 7.01 10.83", "C 0.91 6.85 12.83", "C 0.16 8.04 13.42", "C 0.21 8.00 14.93", "F 1.51 7.86 15.37", "F -0.48 6.88 15.38", "C -0.39 9.26 15.63", "F 0.45 10.31 15.33", "F -1.61 9.53 15.07", "C -0.56 9.15 17.19", "F -1.41 8.12 17.44", "F 0.66 8.87 17.73", "C -1.15 10.43 17.89", "F -0.41 11.52 17.54", "F -2.43 10.60 17.44", "C -1.16 10.34 19.47", "F -1.72 9.15 19.84", "F 0.13 10.37 19.89", "C -1.95 11.49 20.19", "F -1.39 12.68 19.87", "F -3.24 11.48 19.75", "C -2.00 11.37 21.76", "F -2.78 10.31 22.09", "F -0.75 11.16 22.25", "C -2.59 12.63 22.48", "F -1.76 13.69 22.37", "F -2.74 12.33 23.79", "F -3.79 12.97 21.97", "H 1.99 6.89 13.05", "H 0.53 5.91 13.28", "H -0.90 8.02 13.11", "H 0.59 9.00 13.07", "O -4.07 2.68 10.62", "C -3.11 2.94 11.43", "O -1.95 3.32 11.09", "C -3.40 2.79 12.91", "C -4.25 3.93 13.50", "C -3.52 5.25 13.47", "F -3.43 5.71 12.16", "F -2.22 5.13 13.92", "C -4.17 6.44 14.25", "F -3.43 7.56 13.98", "F -5.43 6.63 13.72", "C -4.31 6.27 15.80", "F -5.16 5.22 16.02", "F -3.09 5.95 16.31", "C -4.87 7.52 16.56", "F -4.10 8.61 16.27", "F -6.14 7.74 16.11", "C -4.90 7.35 18.13", "F -5.54 6.19 18.42", "F -3.62 7.26 18.58", "C -5.59 8.54 18.89", "F -4.94 9.69 18.58", "F -6.89 8.65 18.47", "C -5.59 8.38 20.45", "F -6.23 7.22 20.77", "F -4.31 8.32 20.90", "C -6.30 9.54 21.23", "F -5.67 10.72 21.03", "F -6.26 9.24 22.55", "F -7.60 9.67 20.86", "H -2.45 2.71 13.46", "H -3.97 1.86 13.04", "H -4.50 3.67 14.53", "H -5.19 4.05 12.93", "H 0.56 2.45 10.82", "H -1.65 8.99 10.49", "H 1.51 10.40 10.68"]}, "run_times": ["rev-vdW-DF2 relaxation of a molecule in VASP, with the learned potential PET-MAD-S choosing the steps, 2 runs (35 atoms): 858 to 1,319 s each on 32 vCPUs (AMD EPYC).", "single points of a molecule in VASP, in rev-vdW-DF2, optB88-vdW, BEEF-vdW (35 atoms): 770 s on 32 vCPUs (Intel Xeon).", "single points of a molecule in VASP, in r²SCAN+rVV10 (35 atoms): 726 s on 32 vCPUs (AMD EPYC).", "search over packings with the learned potential PET-MAD-S and D3, 6 runs (105 to 177 atoms): 971 to 2,370 s each on 32 vCPUs (AMD EPYC, Intel Xeon).", "rev-vdW-DF2 relaxation in VASP, with the learned potential PET-MAD-S choosing the steps, 9 runs (71 to 177 atoms): 697 to 4,137 s each on 32 vCPUs (AMD EPYC, Intel Xeon).", "single points in VASP, in rev-vdW-DF2, optB88-vdW, BEEF-vdW, 3 runs (71 to 177 atoms): 845 to 2,739 s each on 32 vCPUs (AMD EPYC, Intel Xeon).", "single points in VASP, in r²SCAN+rVV10, 4 runs (36 to 177 atoms): 869 to 3,964 s each on 32 vCPUs (AMD EPYC).", "single points in VASP, in rev-vdW-DF2, with spin, 2 runs (71 to 177 atoms): 530 to 2,611 s each on 32 vCPUs (AMD EPYC, Intel Xeon).", "search over packings with the learned potential PET-MAD-S and D3, 6 runs (47 to 71 atoms): 228 to 513 s each on 16 vCPUs (AMD EPYC).", "rev-vdW-DF2 relaxation in VASP, with the learned potential PET-MAD-S choosing the steps, 2 runs (36 atoms): 517 to 1,044 s each on 16 vCPUs (AMD EPYC, Intel Xeon).", "single points in VASP, in rev-vdW-DF2, optB88-vdW, BEEF-vdW (36 atoms): 1,138 s on 16 vCPUs (AMD EPYC)."]}